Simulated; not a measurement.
{"formula": "Ra2CdAs2", "space_group": "Cmc2_1", "property": "effective masses", "method": {"name": "r²SCAN+rVV10 without spin–orbit coupling or phonons, as the bare bands' conductivity masses, averaged over each edge's carriers at 300 K", "program": "The DFT code and BoltzTraP2 26.3.1", "known_error": "In our tests against HSE06 with spin–orbit coupling, r²SCAN's mean masses were 8% off for the electrons of 12 semiconductors and 13% off for the holes of nine, which were mostly too light."}, "notes": ["A carrier's mass is the harmonic mean over directions.", "The distance to the next band is the least at one k-point, among the states within 0.1 eV of the edge.", "Spin–orbit coupling on its heavy atoms can change the masses markedly.", "The remaining notes are on the crystal's structure and ground state.", "Nearly all the compounds of Ra from which the hull is built are copies of like elements' compounds, so a missing competing phase is likelier than usual."], "caution": "The crystal's structure or ground state is in some doubt; see the notes after the results.", "structure": {"cell": {"a": 4.677, "b": 17.753, "c": 8.344}, "sites": [["Ra", "4a", 0, 0.0402, 0], ["Ra", "4a", 0, 0.2043, 0.3337], ["Cd", "4a", 0, 0.4064, 0.1445], ["As", "4a", 0, 0.169, 0.7199], ["As", "4a", 0, 0.441, 0.8028]], "relaxed_in": "r²SCAN+rVV10", "starting_structure": "a guess, made by putting other elements into another crystal's structure, with its cell estimated from like compounds, by learned potentials and a fit to DFT's volumes"}, "values": {"electron_mass_mₑ": 0.12, "electron_masses_by_direction_mₑ": {"along b": 0.11, "along c": 0.14, "along a": 0.14}, "electron_density_of_states_mass_mₑ": 0.11, "effective_density_of_conduction_states_at_300_K_per_cm3": 9.6e+17, "conduction_bottom_at": "Γ", "distance_to_the_next_conduction_band_eV": 1.11, "hole_mass_mₑ": 0.45, "hole_masses_by_direction_mₑ": {"along a": 0.21, "along b": 0.94, "along c": 1.3}, "hole_density_of_states_mass_mₑ": 0.57, "effective_density_of_valence_states_at_300_K_per_cm3": 1.1e+19, "valence_top_at": "Γ", "distance_to_the_next_valence_band_eV": 0.11}, "ground_state": {"method": "r²SCAN+rVV10", "program": "dft", "energy_above_hull_meV_per_atom": 0, "magnetic_order": "none"}, "notes_on_the_results": {"notes": ["The remaining notes are on the crystal's structure and ground state.", "In r²SCAN+rVV10, a gap as narrow as this crystal's is often half the real one, or less."]}, "run_times": {"this_property": ["r²SCAN+rVV10 single point with band energies, 6 runs (10 atoms, 80 k-points): from 49 s (bands at 98 k-points) to 3.0 min (bands at 320 k-points) on 16 vCPUs (Intel Xeon), summing to 11 min.", "BoltzTraP2, band interpolation and Boltzmann transport (10 atoms, 5 bands, 323 irreducible k-points): 9 s on 4 vCPUs (Intel Xeon).", "Together these used 2.8 vCPU-hours."]}}